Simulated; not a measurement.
{"step": "cyclo[C(CHCH)CH(O)CHCHCHCH]* → cyclo[C(CHC)CH(O)CHCHCHCH]* + H*", "face": "Ru(10-11)", "method": "r²SCAN+rVV10 single points in two plane-wave PAW programs, our DFT code and VASP 6.6.1 (at 600 eV, mostly on its GW or hard potentials, with real-space projectors and from a rough start in RPBE), on a saddle and the minima on its two sides, as rev-vdW-DF2 made them from a learned potential's path. They share the slab of 56 atoms, the k-mesh and the smearing. Both values are without spin, so that they can be compared. rev-vdW-DF2 found no moment at the saddle, though r²SCAN may have a lower, magnetic state. The minima needn't be the lowest states of the reactants and products, and a star marks what is adsorbed. This tests the programs, and says nothing of the functional's own error.", "bonded": {"before": "C to 2 Ru (×2); C to 1 Ru (×5); O to 2 Ru", "top": "C to 4 Ru; H to 1 Ru; C to 1 Ru (×6); O to 2 Ru", "after": "C to 4 Ru; H to 2 Ru; C to 1 Ru (×6); O to 2 Ru"}, "top_above_the_minimum_before_it_eV": {"our DFT code": 0.447, "VASP": 0.448, "difference": "0.001 eV, 0.2% of their mean size"}, "top_above_the_minimum_after_it_eV": {"our DFT code": 0.791, "VASP": 0.792, "difference": "0.001 eV, 0.1% of their mean size"}, "run_times": ["r²SCAN+rVV10 single point on a slab in our DFT code, with a search for lower electronic states, 3 runs (72 atoms): 95 to 210 s each on 16 vCPUs (AMD EPYC, Intel Xeon)."]}